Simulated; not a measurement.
{"formula": "AgCm3SnS7", "space_group": "P6_3", "property": "magnetic ground state among collinear orders", "method": {"name": "r²SCAN", "program": "dft", "known_error": "On compounds of Ce, Yb and the actinides in our tests, it told rightly whether a magnet has a net moment or is an antiferromagnet in 29 of 41, and gave moments to 30 of 43 that have no magnetic order."}, "notes": ["The moments are spins alone, and a site's is that within a sphere whose radius is about 0.4 of its atom's shortest bond.", "The values with spin–orbit coupling rest on a further run, with no atom moved and the spins started along c. All the others leave it out.", "Nearly all the compounds of Cm from which the hull is built are copies of like elements' compounds, so a missing competing phase is likelier than usual.", "The gap in r²SCAN is typically 20 to 30% too narrow, by our tests."], "caution": "Some of these results are doubtful; see the notes after them.", "structure": {"cell": {"a": 10.022, "c": 6.219}, "sites": [["Ag", "2a", 0, 0, 0], ["Cm", "6c", 0.1473, 0.3618, 0.1796], ["Sn", "2b", "1/3", "2/3", 0.7472], ["S", "2b", "1/3", "2/3", 0.3645], ["S", "6c", 0.0873, 0.5667, 0.923], ["S", "6c", 0.1176, 0.2727, 0.61]], "relaxed_in": "r²SCAN", "starting_structure": "a guess, made by putting other elements into another crystal's structure, with its cell estimated from like compounds, by learned potentials and a fit to DFT's volumes"}, "values": {"magnetic_order": "ferrimagnetic", "kind_of_order_is_decided_in_this_method": false, "net_moment_μB_per_formula_unit": 7.0, "magnetisation_T": 0.3, "site_moments_μB": {"Cm": [6.72, -6.71]}, "with_spin_orbit": {"sizes_of_spin_moments_μB": {"Cm": 6.54}, "net_spin_moment_μB_per_formula_unit": 6.84}, "without_it_on_the_same_k_points": {"sizes_of_spin_moments_μB": {"Cm": 6.71}, "net_spin_moment_μB_per_formula_unit": 7.0}, "list_of_orders": [{"order": "spins opposed in all of the Cm–Cm pairs at 4.43 Å, none at 5.47 Å and 1/3 at 5.85 Å", "energy_meV_per_magnetic_atom": -2.7}, {"order": "the ground state's order (spins opposed in 2/3 of the Cm–Cm pairs at 4.43 Å, 2/3 at 5.47 Å and none at 5.85 Å)", "energy_meV_per_magnetic_atom": -2.4}, {"order": "spins opposed in all of the Cm–Cm pairs at 4.43 Å, none at 5.47 Å and all at 5.85 Å", "energy_meV_per_magnetic_atom": -2.3}, {"order": "spins opposed in 2/3 of the Cm–Cm pairs at 4.43 Å, 2/3 at 5.47 Å and 1/3 at 5.85 Å", "energy_meV_per_magnetic_atom": -2.3}, {"order": "parallel spins", "energy_meV_per_magnetic_atom": 0}]}, "ground_state": {"method": "r²SCAN", "program": "dft", "energy_above_hull_meV_per_atom": 6}, "notes_on_the_results": {"notes": ["By their coarse meshes of k-points, the list's energies can be several meV off.", "The crystal's relaxation moved far from the starting structure.", "The magnetic order is undecided, since the lowest states are too close to rank with confidence. One of them has opposed spins and no net moment, and the values are for another. Spins are opposed in 2/3 of the Cm–Cm pairs at 4.43 Å and in 2/3 at 4.62 Å. The pairs that S bridges at over 140° are Cm–S–Cm at 5.47 Å (143°), 2/3 opposed; and Cm–S–Cm at 5.85 Å (150°), all parallel.", "No state is clearly lower than this one, of those found from 14 collinear starts. The list's distances and energies, per Cm, are from rougher runs with fewer k-points, on the structure relaxed from parallel spins. With the full k-points, and relaxed only where that promised a gain, this state lies 2.4 meV per Cm below parallel spins. Relaxing this order promised next to no gain, so its structure is the one to which the parallel start relaxed. The gap depends on the order: in r²SCAN and on the same k-points, another state, with opposed spins and no net moment, has a gap that is 0.06 eV wider. The list leaves out further states, from −1.9 up."]}}